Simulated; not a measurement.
{"material": "Fd-3m ZnGa₂O₄(111) on Pmn2₁ Cu₂MgSiS₄(110)", "family": "junctions of semiconductors and insulators", "design": {"substrate": "Cu2MgSiS4", "film": "ZnGa2O4", "fit": 1}, "method": "One abrupt interface between two stoichiometric slabs in vacuum, at 0 K, with the film strained to the substrate. Indices are on the axes of each space group's standard setting. Each crystal was relaxed beforehand in r²SCAN+rVV10 in VASP. The learned potential PET-MAD ranked its faces and endings, and with D3 chose the arrangement, and but for magnetic metals and some other magnets set the film's thinning and inner displacements and each slab's far face, which DFT holds as they are. r²SCAN+rVV10 in our DFT code (PAW, 480 eV, dipole correction) relaxed up to 6 Å on each side of the interface, and the same atoms of each slab alone, for up to three pairs of endings. The values are those of the pair with the highest work of separation less the cost of its two cuts, which is the potential's less what the bare slabs gain in DFT. Band edges are those of the unstrained bulk crystals in HSE06, plus any spin–orbit shift from r²SCAN in VASP, lined up by the atoms' potentials in each slab's middle, and followed to the interface along any field there.", "check_against_measurements": {"summary": "The valence offsets were compared with published measurements on 103 pairs, whatever face was measured, and the conduction offsets on 40, many of them derived from measured gaps. They were 0.91 and 0.93 eV off (root mean square). Half of the valence offsets were within 0.38 eV, but 19 missed by over 1 eV, and the worst by 3.9 eV. Sorted afterwards, those with a face that is said to be made neutral by a partly filled plane, or with a warning of a field, did no better than predicting no change, and those with a gap of over 6 eV were about 1.2 eV off. The work and the dipole are unchecked. About a fifth of the library was added after this comparison: most of its magnets, ordered alloys and semimetals, every crystal of over 24 atoms, and those with Pr, Nd or a noble gas.", "properties": {"valence offset": {"bar": "missed, with a mean error in a change of 0.92 eV, against a bar of 0.35 and 1.76 for predicting no change", "least_change_taken_as_resolved": "0.95 eV"}, "conduction offset": {"bar": "missed, with a mean error in a change of 0.70 eV, against a bar of 0.35 and 1.42 for predicting no change", "least_change_taken_as_resolved": "0.95 eV"}}}, "known_limit": "Our DFT code often warns that a k-mesh, which is shifted off Γ, lacks the crystal's symmetry. For 107 bulk crystals with that warning, the HSE06 gaps were within 0.1 eV of VASP's. Its effect on the slabs is untested.", "warnings": ["Nothing tests how far the two crystals would react in time, or whether this interface could be grown. Other faces, endings or oxygen contents can give very different values."], "caution": "Some of these results are doubtful; see the notes after them.", "substrate": {"formula": "Cu2MgSiS4", "space_group": "Pmn2_1", "lattice_lengths_A": [7.507, 6.385, 6.154], "face": "(110)", "cells_in_the_ending": 1, "outer_planes_before_relaxing": "MgS, CuS at 0.4 Å, CuS at 1.2 Å, SiS at 1.7 Å", "on_the_relaxed_bare_face": "each element's outermost atom lies at a depth of 0.0 Å for S, 0.8 Å for Mg, 0.9 Å for Cu and 1.6 Å for Si", "hse06_gap_eV": 3.11, "r2scan_rvv10_gap_without_spin_orbit_coupling_eV": 2.24, "spin_orbit_coupling_included": true, "bare_ionisation_energy_eV": 5.81, "bare_electron_affinity_eV": 2.71}, "film": {"formula": "ZnGa2O4", "space_group": "Fd-3m", "lattice_lengths_A": [8.322, 8.322, 8.322], "face": "(111)", "cells_in_the_ending": 2, "outer_planes_before_relaxing": "Ga, Zn₂ at 0.6 Å, O₈ at 1.3 Å, Ga₆ at 2.4 Å", "on_the_relaxed_bare_face": "each element's outermost atom lies at a depth of 0.0 Å for Ga, 0.7 Å for Zn and 0.7 Å for O", "note": "The lattice lengths are the unstrained crystal's, and the bare levels the strained film's.", "hse06_gap_eV": 4.42, "r2scan_rvv10_gap_without_spin_orbit_coupling_eV": 3.2, "spin_orbit_coupling_included": true, "bare_ionisation_energy_eV": 6.53, "bare_electron_affinity_eV": 2.11}, "fit": "2 cells of ZnGa₂O₄(111) on 1 of Cu₂MgSiS₄(110), with [1-10] along [001], in 60.6 Å² and 176 atoms; the film is strained by +4.6% and −3.3% in the plane and −0.3% along its normal", "values": {"valence_offset_eV": -1.81, "conduction_offset_eV": -0.49, "work_of_separation_J_per_m2": 1.89, "shortest_distance_across_A": 2.0, "interface_dipole_eV": -1.09, "alignment": "staggered (type II), with the lower conduction edge in ZnGa₂O₄ and the higher valence edge in Cu₂MgSiS₄"}, "standard_errors": {"valence_offset_eV": 0.06, "conduction_offset_eV": 0.06, "interface_dipole_eV": 0.06}, "definitions": {"valence_offset_eV": "The film's valence edge less the substrate's.", "conduction_offset_eV": "The film's conduction edge less the substrate's.", "work_of_separation_J_per_m2": "The energy to part the interface into two relaxed slabs, with the film still strained.", "shortest_distance_across_A": "The shortest distance between an atom of the substrate and one of the film.", "interface_dipole_eV": "How far joining raises the film's levels against the substrate's, from where a common vacuum level puts them.", "standard_errors": "Rough allowances for tied endings, a field in a slab, charge in r²SCAN's bands or a semimetal's gap on the k-mesh. They aren't statistical, and leave out the method's own error."}, "search": ["the learned potential PET-MAD, with D3's dispersion, relaxed 32 placings, and has a work of separation of 1.87 J/m² for this one", "Cu₂MgSiS₄ ends, before relaxing and in one cell of its face, in MgS, CuS at 0.4 Å, CuS at 1.2 Å, SiS at 1.7 Å", "ZnGa₂O₄(111) is made neutral by a partly filled outer plane, and ends, before relaxing and in 2 cells of its face, in Ga, Zn₂ at 0.6 Å, O₈ at 1.3 Å, Ga₆ at 2.4 Å"], "other_endings": [], "bonding": "shortest distance across 2.00 Å (O–Cu, the film's atom first); contacts within 1.17 times their covalent radii and 0.7 Å of both atoms' shortest: O–Cu 1.6 per nm² at 2.00 Å, O–Mg 4.9 per nm² at 2.01–2.15 Å, Ga–S 1.6 per nm² at 2.29 Å, Zn–S 3.3 per nm² at 2.31–2.40 Å", "structure": {"cell_A": [[6.154, 0.0, 0.0], [0.0, 9.855, 0.0], [0.0, 0.0, 51.2]], "symbols": "Mg S Cu S Cu S Si S S Si S Cu S Cu S Mg Mg S Cu S Cu S Si S S Si S Cu S Cu S Mg Mg S Cu S Cu S Si S S Si S Cu S Cu S Mg Mg S Cu S Cu S Si S S Si S Cu S Cu S Mg Ga Zn Zn O O O O O O O O Ga Ga Ga Ga Ga Ga O O O O O O O O Zn Zn Ga Ga Zn Zn O O O O O O O O Ga Ga Ga Ga Ga Ga O O O O O O O O Zn Zn Ga Ga Zn Zn O O O O O O O O Ga Ga Ga Ga Ga Ga O O O O O O O O Zn Zn Ga Ga Zn Zn O O O O O O O O Ga Ga Ga Ga Ga Ga O O O O O O O O Zn Zn Ga", "substrate_atoms": 64, "positions_from_the_learned_potential_A": [[5.86, 2.69, 7.28], [3.65, 2.24, 6.51], [2.94, 4.13, 7.45], [0.83, 4.79, 7.03], [5.84, 8.84, 8.31], [3.76, 8.83, 7.63], [3.1, 0.91, 8.09], [0.94, 0.84, 8.16], [4.08, 5.45, 8.83], [0.08, 5.38, 8.92], [0.88, 7.3, 9.34], [3.18, 7.52, 9.38], [3.84, 1.63, 10.01], [6.13, 1.81, 10.02], [0.67, 3.97, 10.45], [3.13, 3.94, 10.52], [0.04, 8.14, 11.47], [3.76, 8.08, 11.5], [3.07, 0.38, 11.81], [0.8, 0.58, 11.85], [6.15, 4.71, 12.52], [3.88, 4.77, 12.71], [3.12, 6.75, 13.04], [0.99, 6.68, 13.13], [4.06, 1.3, 13.66], [0.05, 1.23, 13.74], [0.8, 3.2, 14.07], [3.07, 3.27, 14.27], [3.88, 7.39, 14.94], [6.15, 7.59, 14.97], [0.69, 9.76, 15.29], [3.14, 9.7, 15.37], [0.06, 3.99, 16.28], [3.76, 3.93, 16.35], [3.07, 6.1, 16.67], [0.8, 6.3, 16.71], [6.15, 0.57, 17.38], [3.88, 0.64, 17.57], [3.12, 2.61, 17.91], [0.99, 2.54, 17.99], [4.06, 7.01, 18.52], [0.05, 6.94, 18.6], [0.8, 8.92, 18.94], [3.07, 8.98, 19.13], [3.88, 3.26, 19.8], [6.15, 3.46, 19.84], [0.69, 5.61, 20.14], [3.12, 5.52, 20.13], [0.13, 9.64, 21.25], [3.79, 9.63, 21.22], [3.13, 2.01, 21.67], [0.82, 2.18, 21.48], [0.08, 6.35, 22.21], [3.96, 6.23, 22.29], [3.24, 8.2, 22.72], [1.11, 8.19, 23.03], [4.11, 2.61, 23.69], [0.06, 2.68, 23.42], [0.84, 4.77, 23.74], [3.04, 4.51, 23.41], [4.22, 8.67, 24.5], [0.35, 8.94, 25.12], [1.02, 1.31, 24.62], [3.53, 0.88, 25.83], [3.6, 4.41, 44.69], [3.6, 7.92, 43.95], [0.53, 2.79, 44.02], [5.27, 8.55, 43.71], [3.61, 5.98, 43.82], [1.93, 8.55, 43.71], [2.17, 3.69, 43.92], [0.53, 1.07, 43.54], [5.04, 3.69, 43.91], [3.6, 1.16, 43.54], [0.53, 5.99, 43.55], [5.22, 5.26, 42.56], [3.61, 2.63, 42.42], [1.99, 5.26, 42.55], [2.05, 0.28, 42.68], [0.53, 7.73, 42.76], [5.16, 0.28, 42.68], [3.6, 4.39, 41.68], [0.53, 9.3, 41.56], [1.92, 6.73, 41.37], [3.6, 9.4, 41.46], [5.28, 6.73, 41.37], [4.98, 1.84, 41.35], [0.53, 4.4, 41.49], [2.23, 1.84, 41.35], [3.6, 7.6, 40.77], [0.53, 2.57, 40.75], [3.6, 0.94, 40.17], [0.53, 5.96, 40.19], [3.6, 4.3, 39.57], [0.53, 9.22, 39.63], [5.31, 5.11, 38.93], [3.6, 2.46, 38.9], [1.9, 5.11, 38.93], [2.23, 0.19, 38.93], [0.52, 7.38, 38.9], [4.98, 0.18, 38.93], [3.6, 7.48, 38.81], [0.52, 2.55, 38.81], [5.14, 1.77, 37.78], [3.6, 9.16, 37.78], [2.06, 1.76, 37.78], [2.06, 6.69, 37.78], [0.53, 4.23, 37.78], [5.14, 6.69, 37.78], [3.6, 0.98, 36.74], [0.53, 5.9, 36.74], [1.9, 3.34, 36.62], [3.61, 6.0, 36.66], [5.3, 3.35, 36.62], [4.97, 8.27, 36.62], [0.53, 1.07, 36.66], [2.23, 8.28, 36.62], [3.6, 4.17, 35.99], [0.53, 9.1, 35.99], [3.6, 7.51, 35.38], [0.53, 2.59, 35.38], [3.6, 1.0, 34.77], [0.53, 5.93, 34.77], [5.31, 1.83, 34.14], [3.6, 9.03, 34.11], [1.9, 1.83, 34.14], [2.23, 6.76, 34.14], [0.52, 4.1, 34.11], [4.98, 6.75, 34.14], [3.6, 4.2, 34.02], [0.52, 9.12, 34.02], [5.14, 8.34, 32.98], [3.6, 5.87, 32.99], [2.06, 8.33, 32.99], [2.06, 3.41, 32.98], [0.53, 0.94, 32.99], [5.14, 3.41, 32.99], [3.6, 7.55, 31.95], [0.53, 2.62, 31.95], [1.9, 0.06, 31.83], [3.61, 2.72, 31.86], [5.3, 0.06, 31.83], [4.97, 4.99, 31.83], [0.53, 7.64, 31.86], [2.23, 4.99, 31.83], [3.6, 0.87, 31.24], [0.53, 5.8, 31.17], [3.6, 4.2, 30.6], [0.51, 9.11, 30.6], [3.6, 7.52, 30.0], [0.53, 2.54, 30.0], [5.32, 8.26, 29.34], [3.61, 5.7, 29.28], [1.87, 8.26, 29.35], [2.22, 3.39, 29.41], [0.52, 0.7, 29.3], [4.99, 3.39, 29.4], [3.63, 0.8, 29.3], [0.53, 5.74, 29.13], [5.09, 4.9, 28.18], [3.62, 2.47, 28.25], [2.12, 4.89, 28.18], [2.09, 9.85, 28.25], [0.53, 7.41, 28.17], [5.1, 9.83, 28.2], [3.61, 4.11, 27.22], [0.5, 9.0, 27.11], [1.9, 6.44, 26.84], [3.56, 9.1, 27.21], [5.31, 6.43, 26.85], [4.95, 1.55, 27.08], [0.53, 4.15, 27.08], [2.24, 1.58, 27.2], [3.6, 7.35, 26.42], [0.52, 2.26, 26.67], [0.53, 5.57, 25.88]], "relaxed_positions_A": [[5.86, 2.69, 7.28], [3.65, 2.24, 6.51], [2.94, 4.13, 7.45], [0.83, 4.79, 7.03], [5.84, 8.84, 8.31], [3.76, 8.83, 7.63], [3.1, 0.91, 8.09], [0.94, 0.84, 8.16], [4.08, 5.45, 8.83], [0.08, 5.38, 8.92], [0.88, 7.3, 9.34], [3.18, 7.52, 9.38], [3.84, 1.63, 10.01], [6.13, 1.81, 10.02], [0.67, 3.97, 10.45], [3.13, 3.94, 10.52], [0.04, 8.14, 11.47], [3.76, 8.08, 11.5], [3.07, 0.38, 11.81], [0.8, 0.58, 11.85], [6.15, 4.71, 12.52], [3.88, 4.77, 12.71], [3.12, 6.75, 13.04], [0.99, 6.68, 13.13], [4.06, 1.3, 13.66], [0.05, 1.23, 13.74], [0.8, 3.2, 14.07], [3.07, 3.27, 14.27], [3.88, 7.39, 14.94], [6.15, 7.59, 14.97], [0.69, 9.76, 15.29], [3.14, 9.7, 15.37], [0.06, 3.99, 16.28], [3.76, 3.93, 16.35], [3.07, 6.1, 16.67], [0.8, 6.3, 16.71], [6.15, 0.57, 17.38], [3.88, 0.64, 17.57], [3.12, 2.61, 17.91], [0.99, 2.54, 17.99], [4.06, 7.01, 18.52], [0.05, 6.94, 18.6], [0.8, 8.92, 18.94], [3.07, 8.98, 19.13], [3.88, 3.26, 19.8], [6.15, 3.46, 19.84], [0.69, 5.61, 20.14], [3.12, 5.52, 20.13], [0.13, 9.65, 21.24], [3.79, 9.63, 21.22], [3.13, 2.03, 21.67], [0.82, 2.19, 21.49], [0.09, 6.34, 22.21], [3.97, 6.22, 22.3], [3.23, 8.2, 22.72], [1.1, 8.2, 23.03], [4.1, 2.6, 23.69], [0.06, 2.69, 23.43], [0.84, 4.78, 23.76], [3.05, 4.52, 23.42], [4.2, 8.66, 24.53], [0.31, 8.98, 25.13], [1.02, 1.32, 24.64], [3.53, 0.88, 25.84], [3.6, 4.4, 44.7], [3.6, 7.91, 43.96], [0.53, 2.78, 44.03], [5.27, 8.54, 43.72], [3.61, 5.97, 43.83], [1.93, 8.54, 43.72], [2.17, 3.68, 43.93], [0.53, 1.06, 43.56], [5.04, 3.68, 43.93], [3.6, 1.15, 43.56], [0.53, 5.98, 43.57], [5.21, 5.25, 42.57], [3.6, 2.62, 42.44], [1.99, 5.25, 42.57], [2.04, 0.27, 42.69], [0.53, 7.72, 42.77], [5.16, 0.27, 42.69], [3.6, 4.38, 41.7], [0.53, 9.29, 41.57], [1.92, 6.72, 41.38], [3.6, 9.39, 41.48], [5.28, 6.72, 41.38], [4.98, 1.83, 41.36], [0.52, 4.39, 41.5], [2.23, 1.83, 41.36], [3.6, 7.59, 40.78], [0.53, 2.56, 40.76], [3.6, 0.93, 40.18], [0.52, 5.95, 40.2], [3.6, 4.29, 39.58], [0.53, 9.21, 39.64], [5.31, 5.1, 38.94], [3.6, 2.45, 38.91], [1.9, 5.1, 38.94], [2.23, 0.18, 38.94], [0.52, 7.37, 38.91], [4.98, 0.17, 38.94], [3.6, 7.47, 38.83], [0.52, 2.54, 38.83], [5.14, 1.76, 37.79], [3.6, 9.15, 37.79], [2.06, 1.75, 37.79], [2.06, 6.68, 37.79], [0.53, 4.22, 37.79], [5.14, 6.68, 37.79], [3.6, 0.97, 36.75], [0.53, 5.89, 36.75], [1.9, 3.33, 36.64], [3.6, 5.99, 36.67], [5.3, 3.34, 36.64], [4.97, 8.26, 36.64], [0.53, 1.06, 36.67], [2.23, 8.26, 36.64], [3.6, 4.16, 36.0], [0.52, 9.09, 36.0], [3.6, 7.5, 35.39], [0.52, 2.58, 35.39], [3.6, 0.99, 34.78], [0.53, 5.92, 34.78], [5.31, 1.82, 34.15], [3.6, 9.02, 34.12], [1.9, 1.82, 34.15], [2.23, 6.75, 34.15], [0.52, 4.09, 34.12], [4.98, 6.74, 34.15], [3.6, 4.19, 34.04], [0.52, 9.11, 34.04], [5.14, 8.33, 33.0], [3.6, 5.86, 33.0], [2.06, 8.32, 33.0], [2.06, 3.4, 33.0], [0.53, 0.93, 33.0], [5.14, 3.4, 33.0], [3.6, 7.54, 31.96], [0.53, 2.61, 31.96], [1.9, 0.05, 31.84], [3.6, 2.71, 31.88], [5.3, 0.05, 31.85], [4.97, 4.98, 31.84], [0.53, 7.63, 31.88], [2.23, 4.98, 31.85], [3.6, 0.87, 31.25], [0.52, 5.79, 31.18], [3.6, 4.19, 30.62], [0.51, 9.1, 30.61], [3.6, 7.51, 30.01], [0.53, 2.54, 30.01], [5.32, 8.26, 29.35], [3.6, 5.69, 29.3], [1.87, 8.26, 29.36], [2.22, 3.39, 29.42], [0.51, 0.7, 29.31], [4.99, 3.38, 29.41], [3.62, 0.8, 29.31], [0.53, 5.74, 29.15], [5.09, 4.9, 28.19], [3.61, 2.46, 28.26], [2.12, 4.89, 28.2], [2.09, 9.84, 28.26], [0.52, 7.41, 28.18], [5.11, 9.83, 28.21], [3.6, 4.11, 27.24], [0.5, 9.01, 27.12], [1.9, 6.44, 26.86], [3.56, 9.1, 27.23], [5.31, 6.42, 26.87], [4.95, 1.55, 27.1], [0.52, 4.15, 27.09], [2.24, 1.57, 27.21], [3.59, 7.35, 26.44], [0.52, 2.26, 26.68], [0.53, 5.57, 25.89]], "largest_force_eV_per_A": 0.019}, "notes_on_the_results": {"warnings": ["The slab of ZnGa₂O₄ carries a field, by which its levels are put 0.41 eV lower at the interface than in its middle. The values are less sure for that.", "Alone, the slab of ZnGa₂O₄ has states deep in its gap, as a face that isn't fully reconstructed does. Its bare levels, the dipole and the work may therefore be far from a real surface's, and so may the line-up where the crystals hardly bond."]}, "run_times": ["structure search with the learned potential PET-MAD and D3 (176 atoms): 1,017 s on 16 vCPUs (AMD EPYC).", "r²SCAN+rVV10 potentials and edges of a bulk crystal in our DFT code, 2 runs (14 to 16 atoms): 4 to 19 s each on 16 vCPUs (AMD EPYC, Intel Xeon).", "HSE06 band edges of a bulk crystal in our DFT code, 2 runs (14 to 16 atoms): 18 to 22 s each on 16 vCPUs (Intel Xeon).", "r²SCAN+rVV10 relaxation of a slab in our DFT code, 3 runs (64 to 176 atoms): 70 to 364 s each on 16 vCPUs (AMD EPYC, Intel Xeon).", "r²SCAN+rVV10 single point of a slab in our DFT code, 3 runs (64 to 176 atoms): 37 to 182 s each on 16 vCPUs (AMD EPYC)."]}